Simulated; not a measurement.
{"series": "Pairs of P on a site of Si with a defect on a site of Hf in zircon-type HfSiO4, at the charge -2", "what_changes": "the partner", "about": "These values are gathered from the members' own records, and the series may have further members that aren't given here. A pair of members is compared in the methods that have both. The methods disagree on it if two put it in opposite orders, each by more than any stated margin, and it's otherwise too close to tell if one is within that margin. Signs are counted likewise. A percentage is null where the mean size is within the margin. Agreement between methods doesn't show that they're right.", "quantities": [{"quantity": "the relaxation volume with the Fermi level tied to the valence band's edge, in Å³", "methods_and_checks": ["Plane-wave PAW DFT, from supercells' stresses, with each method on its own lattice. Against measurements, and as a share of their mean size, HSE06 missed the volumes of 12 dopants in Si, Ge, GaAs and diamond by 20% on average, the pressure shifts of 16 levels in Si, Ge, GaAs and InP by 19%, and the traceless dipoles of 6 defects in Si and diamond by 26%, with every clear sign right. Most of those levels' shifts are largely the band's own. No other host was checked, and so no oxide or nitride."], "members": [{"member": "La on a site of Hf", "HSE06": 23.1, "DD-r²SCAN": 22.7, "r²SCAN": 23.1, "HSEsol": 21.9}, {"member": "Y on a site of Hf", "HSE06": 14.3, "DD-r²SCAN": 13.9, "r²SCAN": 14.3, "HSEsol": 13.3}], "agreement": {"margin": 0.7, "all methods": {"on_each_member's_sign": {"agree": 2, "disagree": 0}, "on_each_pair's_order": {"agree": 1, "disagree": 0}}, "DD-r²SCAN against HSE06": {"on_each_member's_sign": {"agree": 2, "disagree": 0}, "on_each_pair's_order": {"agree": 1, "disagree": 0}, "mean_difference": -0.4, "mean_absolute_difference_as_percent_of_the_mean_size": 2.1, "mean_absolute_difference_in_changes_between_members_as_percent_of_their_mean_size": 0.0}, "r²SCAN against HSE06": {"on_each_member's_sign": {"agree": 2, "disagree": 0}, "on_each_pair's_order": {"agree": 1, "disagree": 0}, "mean_difference": 0.0, "mean_absolute_difference_as_percent_of_the_mean_size": 0.0, "mean_absolute_difference_in_changes_between_members_as_percent_of_their_mean_size": 0.0}, "HSEsol against HSE06": {"on_each_member's_sign": {"agree": 2, "disagree": 0}, "on_each_pair's_order": {"agree": 1, "disagree": 0}, "mean_difference": -1.1, "mean_absolute_difference_as_percent_of_the_mean_size": 5.9, "mean_absolute_difference_in_changes_between_members_as_percent_of_their_mean_size": 2.3}}}]}